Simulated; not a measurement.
{"formula": "Ce2Sc2Si2C", "space_group": "I4/mmm", "property": "magnetic ground state among collinear orders", "method": {"name": "r²SCAN", "program": "dft", "known_error": "On compounds of Ce, Yb and the actinides in our tests, it told rightly whether a magnet has a net moment or is an antiferromagnet in 29 of 41, and gave moments to 30 of 43 that have no magnetic order. Its competing phases and elements may have used any of our builds. Put on one zero, their energies agreed within 0.13 meV per atom in nine of ten, but about one magnetic run in fifty ended in another state."}, "notes": ["The moments are spins alone, and a site's is that within a sphere whose radius is about 0.4 of its atom's shortest bond.", "The polarisation is averaged over about 0.1 eV.", "r²SCAN leaves the 4f electron of trivalent Ce at the Fermi level, which can make an insulator a metal. A partly filled 4f shell has several states in r²SCAN, and a calculation can end in one that is up to 0.1 eV per atom above the lowest.", "r²SCAN can give a metal moments that are too large, or that the real one lacks, and can choose the wrong order.", "The moment on Ce is the spin alone, without the orbital moment, which opposes the spin and is usually larger."], "caution": "Some of these results are doubtful; see the notes after them.", "structure": {"cell": {"a": 4.45, "c": 15.66}, "sites": [["Ce", "4e", 0, 0, 0.1654], ["Sc", "4c", 0, 0.5, 0], ["Si", "4e", 0, 0, 0.3741], ["C", "2a", 0, 0, 0]], "relaxed_in": "r²SCAN", "starting_structure": "a guess, made by putting other elements into another crystal's structure, and relaxing or resizing it with learned potentials"}, "values": {"magnetic_order": "ferromagnetic", "kind_of_order_is_decided_in_this_method": false, "net_moment_μB_per_formula_unit": 2.02, "magnetisation_T": 0.15, "site_moments_μB": {"Ce": 0.92}, "spin_polarisation_at_fermi_level_percent": 85, "list_of_orders": [{"order": "spins opposed in none of the Ce–Ce pairs at 4.11 Å, none at 4.45 Å and all at 5.18 Å", "energy_meV_per_magnetic_atom": -0.4}, {"order": "parallel spins", "energy_meV_per_magnetic_atom": 0}, {"order": "spins opposed in half of the Ce–Ce pairs at 4.11 Å, half at 4.45 Å and all at 5.18 Å", "energy_meV_per_magnetic_atom": 2.8}, {"order": "spins opposed in half of the Ce–Ce pairs at 4.11 Å, half at 4.45 Å and none at 5.18 Å", "energy_meV_per_magnetic_atom": 2.9}, {"order": "spins opposed in all of the Ce–Ce pairs at 4.11 Å, none at 4.45 Å and all at 5.18 Å", "energy_meV_per_magnetic_atom": 5.1}]}, "ground_state": {"method": "r²SCAN", "program": "dft", "energy_above_hull_meV_per_atom": 0}, "notes_on_the_results": {"notes": ["By their coarse meshes of k-points, the list's energies can be several meV off.", "The magnetic order is undecided, since the lowest states are too close to rank with confidence. One of them has opposed spins and no net moment, and the values are for another.", "This is the lowest state found from nine collinear starts. The list's distances and energies, per Ce, are from rougher runs with fewer k-points, on the structure relaxed from parallel spins. With the full k-points, and relaxed only where that promised a gain, the best other state lies 0.4 meV per Ce higher. The list leaves out further states, from +3.0 up."]}}